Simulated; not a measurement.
{"material": "R3m InGaZnO₄(11-20) on I-42d CuPN₂(100)", "family": "junctions of semiconductors and insulators", "design": {"substrate": "CuPN2", "film": "InGaZnO4", "fit": 1}, "method": "One abrupt interface between two stoichiometric slabs in vacuum, at 0 K, with the film strained to the substrate. Indices are on the axes of each space group's standard setting. Each crystal was relaxed beforehand in r²SCAN+rVV10 in VASP. The learned potential PET-MAD ranked its faces and endings, and with D3 chose the arrangement, and but for magnetic metals and some other magnets set the film's thinning and inner displacements and each slab's far face, which DFT holds as they are. r²SCAN+rVV10 in our DFT code (PAW, 480 eV, dipole correction) relaxed up to 6 Å on each side of the interface, and the same atoms of each slab alone, for up to three pairs of endings. The values are those of the pair with the highest work of separation less the cost of its two cuts, which is the potential's less what the bare slabs gain in DFT. Band edges are those of the unstrained bulk crystals in HSE06, plus any spin–orbit shift from r²SCAN in VASP, lined up by the atoms' potentials in each slab's middle, and followed to the interface along any field there.", "check_against_measurements": {"summary": "The valence offsets were compared with published measurements on 103 pairs, whatever face was measured, and the conduction offsets on 40, many of them derived from measured gaps. They were 0.91 and 0.93 eV off (root mean square). Half of the valence offsets were within 0.38 eV, but 19 missed by over 1 eV, and the worst by 3.9 eV. Sorted afterwards, those with a face that is said to be made neutral by a partly filled plane, or with a warning of a field, did no better than predicting no change, and those with a gap of over 6 eV were about 1.2 eV off. The work and the dipole are unchecked. About a fifth of the library was added after this comparison: most of its magnets, ordered alloys and semimetals, every crystal of over 24 atoms, and those with Pr, Nd or a noble gas.", "properties": {"valence offset": {"bar": "missed, with a mean error in a change of 0.92 eV, against a bar of 0.35 and 1.76 for predicting no change", "least_change_taken_as_resolved": "0.95 eV"}, "conduction offset": {"bar": "missed, with a mean error in a change of 0.70 eV, against a bar of 0.35 and 1.42 for predicting no change", "least_change_taken_as_resolved": "0.95 eV"}}}, "warnings": ["InGaZnO₄ is a small ordered cell, which stands for a crystal whose mixed atoms are usually disordered. Its gap and band edges may differ from a random one's by a few tenths of an eV.", "Nothing tests how far the two crystals would react in time, or whether this interface could be grown. Other faces, endings or oxygen contents can give very different values."], "caution": "Some of these results are doubtful; see the notes after them.", "substrate": {"formula": "CuPN2", "space_group": "I-42d", "lattice_lengths_A": [4.45, 4.45, 7.667], "face": "(100)", "cells_in_the_ending": 1, "outer_planes_before_relaxing": "CuP, N at 0.7 Å, N₂ at 1.1 Å, N at 1.5 Å (the cut goes through a plane of Cu₂P₂, and leaves it partly filled, with CuP)", "on_the_relaxed_bare_face": "each element's outermost atom lies at a depth of 0.0 Å for P, 0.4 Å for N and 0.5 Å for Cu", "hse06_gap_eV": 3.29, "r2scan_rvv10_gap_without_spin_orbit_coupling_eV": 2.12, "spin_orbit_coupling_included": true, "bare_ionisation_energy_eV": 6.18, "bare_electron_affinity_eV": 2.89}, "film": {"formula": "InGaZnO4", "space_group": "R3m", "lattice_lengths_A": [3.31, 3.31, 25.721], "face": "(11-20)", "cells_in_the_ending": 1, "outer_planes_before_relaxing": "InGaZnO₄, InGaZnO₄ at 1.7 Å", "on_the_relaxed_bare_face": "each element's outermost atom lies at a depth of 0.0 Å for O, 0.3 Å for In, 0.3 Å for Ga and 0.4 Å for Zn", "note": "The lattice lengths are the unstrained crystal's, and the bare levels the strained film's.", "hse06_gap_eV": 2.99, "r2scan_rvv10_gap_without_spin_orbit_coupling_eV": 1.71, "spin_orbit_coupling_included": true, "bare_ionisation_energy_eV": 7.17, "bare_electron_affinity_eV": 4.18}, "fit": "2 cells of InGaZnO₄(11-20) on 3 of CuPN₂(100), with [1-10-1] along [011], in 102.4 Å² and 346 atoms; the film is strained by +4.0% and +0.1% in the plane and −1.8% along its normal", "values": {"valence_offset_eV": -1.65, "conduction_offset_eV": -1.96, "work_of_separation_J_per_m2": 2.1, "shortest_distance_across_A": 1.56, "interface_dipole_eV": -0.67, "alignment": "staggered (type II), with the lower conduction edge in InGaZnO₄ and the higher valence edge in CuPN₂"}, "standard_errors": {"valence_offset_eV": 0.2, "conduction_offset_eV": 0.2, "interface_dipole_eV": 0.2}, "definitions": {"valence_offset_eV": "The film's valence edge less the substrate's.", "conduction_offset_eV": "The film's conduction edge less the substrate's.", "work_of_separation_J_per_m2": "The energy to part the interface into two relaxed slabs, with the film still strained.", "shortest_distance_across_A": "The shortest distance between an atom of the substrate and one of the film.", "interface_dipole_eV": "How far joining raises the film's levels against the substrate's, from where a common vacuum level puts them.", "standard_errors": "Rough allowances for tied endings, a field in a slab, charge in r²SCAN's bands or a semimetal's gap on the k-mesh. They aren't statistical, and leave out the method's own error."}, "search": ["the learned potential PET-MAD, with D3's dispersion, relaxed 32 placings, and has a work of separation of 2.21 J/m² for this one", "CuPN₂ ends, before relaxing and in one cell of its face, in CuP, N at 0.7 Å, N₂ at 1.1 Å, N at 1.5 Å (the cut goes through a plane of Cu₂P₂, and leaves it partly filled, with CuP)", "InGaZnO₄ ends, before relaxing and in one cell of its face, in InGaZnO₄, InGaZnO₄ at 1.7 Å"], "other_endings": [], "bonding": "shortest distance across 1.56 Å (O–P, the film's atom first); contacts within 1.17 times their covalent radii and 0.7 Å of both atoms' shortest: O–P 3.9 per nm² at 1.56–1.68 Å, O–Cu 3.9 per nm² at 1.81–2.07 Å, Zn–N 2.0 per nm² at 1.98–2.21 Å, Ga–N 2.0 per nm² at 2.07–2.09 Å, In–N 2.0 per nm² at 2.20–2.38 Å, Zn–P 1.0 per nm² at 2.29 Å", "structure": {"cell_A": [[4.45, 7.667, 0.0], [-8.9, 7.667, 0.0], [0.0, 0.0, 50.4]], "symbols": "Cu P N N N N Cu Cu P P N N N N Cu Cu P P N N N N Cu Cu P P N N N N Cu Cu P P N N N N Cu Cu P P N N N N Cu Cu P P N N N N Cu Cu P P N N N N Cu P Cu P N N N N Cu Cu P P N N N N Cu Cu P P N N N N Cu Cu P P N N N N Cu Cu P P N N N N Cu Cu P P N N N N Cu Cu P P N N N N Cu Cu P P N N N N Cu P Cu P N N N N Cu Cu P P N N N N Cu Cu P P N N N N Cu Cu P P N N N N Cu Cu P P N N N N Cu Cu P P N N N N Cu Cu P P N N N N Cu Cu P P N N N N Cu P Zn In Ga O O O O Zn In Ga O O O O Zn In Ga O O O O Zn In Ga O O O O Zn In Ga O O O O Zn In Ga O O O O Zn In Ga O O O O Zn In Ga O O O O Zn In Ga O O O O Zn In Ga O O O O Zn In Ga O O O O Zn In Ga O O O O Zn In Ga O O O O Zn In Ga O O O O Zn In Ga O O O O Zn In Ga O O O O Zn In Ga O O O O Zn In Ga O O O O Zn In Ga O O O O Zn In Ga O O O O Zn In Ga O O O O Zn In Ga O O O O", "substrate_atoms": 192, "positions_from_the_learned_potential_A": [[-0.63, 8.52, 8.25], [-3.89, 3.77, 7.61], [-0.6, 10.48, 8.24], [-3.57, 12.7, 8.65], [-2.89, 8.45, 8.63], [-5.49, 6.77, 9.15], [-1.95, 11.6, 8.97], [0.78, 9.93, 9.6], [-2.24, 7.64, 9.86], [-4.39, 5.79, 9.83], [-3.29, 14.33, 10.71], [-1.46, 8.62, 10.98], [-5.18, 4.75, 10.87], [-3.31, 10.56, 11.36], [0.01, 7.71, 12.03], [-2.17, 13.34, 12.04], [-0.0, 11.5, 12.02], [-2.19, 9.59, 12.04], [-1.1, 10.56, 12.82], [-3.71, 12.46, 13.15], [-2.96, 8.63, 13.15], [-5.56, 6.71, 13.53], [-2.22, 11.5, 14.27], [0.0, 9.58, 14.27], [-2.22, 7.67, 14.27], [-4.45, 5.75, 14.27], [-7.79, 6.71, 15.0], [-1.49, 8.63, 15.38], [-5.19, 4.79, 15.38], [-3.34, 10.54, 15.76], [0.0, 7.67, 16.49], [-6.68, 5.75, 16.49], [-4.45, 3.83, 16.49], [-2.22, 9.58, 16.49], [-1.11, 10.54, 17.23], [-3.71, 12.46, 17.6], [-2.96, 8.63, 17.6], [-5.56, 6.71, 17.98], [-2.22, 11.5, 18.72], [0.0, 9.58, 18.72], [-2.22, 7.67, 18.72], [-4.45, 5.75, 18.72], [-7.79, 6.71, 19.45], [-1.49, 8.63, 19.83], [-5.19, 4.79, 19.83], [-3.33, 10.55, 20.17], [0.02, 7.72, 20.92], [-2.22, 13.4, 20.95], [0.0, 11.49, 20.95], [-2.23, 9.6, 20.94], [-1.11, 10.54, 21.69], [-3.67, 12.46, 22.01], [-3.01, 8.65, 22.01], [-5.53, 6.74, 22.32], [-2.17, 11.49, 23.29], [0.0, 9.77, 23.5], [-2.21, 7.65, 23.06], [-4.49, 5.75, 23.18], [-7.81, 6.73, 23.8], [-1.46, 8.51, 24.21], [-5.26, 4.9, 24.28], [-3.25, 10.52, 24.61], [-2.42, 13.48, 25.17], [-2.39, 9.35, 25.28], [-5.08, 8.52, 8.25], [-3.89, 11.43, 7.61], [-5.05, 10.48, 8.24], [0.88, 5.03, 8.65], [-7.34, 8.45, 8.63], [3.41, 6.77, 9.15], [-6.4, 11.6, 8.97], [-3.67, 9.93, 9.6], [-6.69, 7.64, 9.86], [-4.39, 13.46, 9.83], [1.16, 6.66, 10.71], [-5.91, 8.62, 10.98], [-5.18, 12.42, 10.87], [1.14, 2.89, 11.36], [-4.44, 7.71, 12.03], [2.28, 5.67, 12.04], [-4.45, 11.5, 12.02], [-6.64, 9.59, 12.04], [-5.55, 10.56, 12.82], [0.74, 4.79, 13.15], [-7.41, 8.63, 13.15], [3.34, 6.71, 13.53], [2.22, 3.83, 14.27], [-4.45, 9.58, 14.27], [-6.68, 7.67, 14.27], [-4.45, 13.42, 14.27], [1.11, 6.71, 15.0], [-5.94, 8.63, 15.38], [-5.19, 12.46, 15.38], [1.11, 2.88, 15.76], [-4.45, 7.67, 16.49], [2.22, 5.75, 16.49], [-4.45, 11.5, 16.49], [-6.68, 9.58, 16.49], [-5.56, 10.54, 17.23], [0.74, 4.79, 17.6], [-7.41, 8.63, 17.6], [3.34, 6.71, 17.98], [2.22, 3.83, 18.72], [-4.45, 9.58, 18.72], [-6.68, 7.67, 18.72], [-4.45, 13.42, 18.72], [1.11, 6.71, 19.45], [-5.94, 8.63, 19.83], [-5.19, 12.46, 19.83], [1.12, 2.88, 20.17], [-4.44, 7.7, 20.92], [2.21, 5.73, 20.95], [-4.44, 11.5, 20.94], [-6.68, 9.6, 20.94], [-5.55, 10.54, 21.69], [0.76, 4.77, 22.02], [-7.44, 8.66, 22.02], [3.36, 6.77, 22.29], [2.2, 3.9, 23.26], [-4.51, 9.73, 23.34], [-6.68, 7.66, 23.08], [-4.48, 13.43, 23.11], [1.1, 6.67, 23.8], [-5.95, 8.54, 24.24], [-5.19, 12.46, 24.15], [1.18, 2.98, 24.68], [2.92, 5.77, 25.42], [-6.79, 9.49, 25.26], [-0.63, 0.85, 8.25], [0.56, 3.77, 7.61], [-0.6, 2.81, 8.24], [-3.57, 5.03, 8.65], [1.56, 8.45, 8.63], [-1.04, 6.77, 9.15], [-1.95, 3.93, 8.97], [0.78, 2.26, 9.6], [2.21, 7.64, 9.86], [0.06, 5.79, 9.83], [-3.29, 6.66, 10.71], [2.99, 8.62, 10.98], [-0.73, 4.75, 10.87], [-3.31, 2.89, 11.36], [0.01, 0.05, 12.03], [-2.17, 5.67, 12.04], [-0.0, 3.83, 12.02], [-2.19, 1.92, 12.04], [-1.1, 2.89, 12.82], [-3.71, 4.79, 13.15], [1.49, 8.63, 13.15], [-1.11, 6.71, 13.53], [-2.22, 3.83, 14.27], [0.0, 1.92, 14.27], [2.22, 7.67, 14.27], [0.0, 5.75, 14.27], [-3.34, 6.71, 15.0], [2.96, 8.63, 15.38], [-0.74, 4.79, 15.38], [-3.34, 2.88, 15.76], [0.0, 0.0, 16.49], [-2.22, 5.75, 16.49], [0.0, 3.83, 16.49], [-2.22, 1.92, 16.49], [-1.11, 2.88, 17.23], [-3.71, 4.79, 17.6], [1.49, 8.63, 17.6], [-1.11, 6.71, 17.98], [-2.22, 3.83, 18.72], [0.0, 1.92, 18.72], [2.22, 7.67, 18.72], [0.0, 5.75, 18.72], [-3.34, 6.71, 19.45], [2.96, 8.63, 19.83], [-0.74, 4.79, 19.83], [-3.34, 2.88, 20.18], [0.02, 0.06, 20.92], [-2.26, 5.7, 20.94], [-0.0, 3.81, 20.94], [-2.23, 1.92, 20.96], [-1.1, 2.86, 21.69], [-3.7, 4.76, 22.06], [1.44, 8.66, 22.04], [-1.1, 6.73, 22.25], [-2.39, 3.82, 23.46], [-0.27, 2.25, 23.56], [2.19, 7.62, 23.11], [-0.03, 5.76, 23.12], [-3.32, 6.71, 23.81], [2.87, 8.55, 24.28], [-0.84, 4.84, 24.16], [-3.31, 2.97, 24.99], [-2.1, 5.83, 25.16], [1.74, 9.19, 25.36], [0.87, 6.89, 42.4], [-4.59, 7.37, 42.53], [-0.6, 11.97, 42.5], [-6.23, 5.75, 42.64], [-1.71, 10.51, 42.7], [-3.62, 5.51, 42.79], [-0.48, 5.6, 42.68], [-1.39, 9.24, 41.15], [-2.1, 5.77, 41.18], [1.71, 9.9, 41.07], [0.27, 11.12, 41.0], [0.43, 8.37, 41.18], [-5.91, 7.58, 40.84], [-2.84, 7.81, 41.16], [0.82, 7.35, 39.42], [-4.3, 7.76, 39.43], [-0.46, 11.84, 39.42], [-1.99, 12.99, 39.44], [-1.82, 10.31, 39.48], [-3.61, 5.66, 39.47], [-0.63, 5.99, 39.46], [-1.43, 9.26, 37.83], [-2.11, 5.8, 37.83], [1.77, 9.91, 37.83], [0.29, 11.15, 37.83], [0.41, 8.45, 37.83], [-5.81, 7.55, 37.83], [-2.86, 7.87, 37.83], [0.8, 7.35, 36.2], [-4.34, 7.72, 36.2], [-0.46, 11.83, 36.2], [-1.93, 13.07, 36.2], [-1.82, 10.37, 36.2], [-3.59, 5.63, 36.2], [-0.64, 5.96, 36.2], [-1.43, 9.26, 34.58], [-2.11, 5.8, 34.58], [1.77, 9.91, 34.58], [0.29, 11.15, 34.58], [0.41, 8.45, 34.58], [-5.81, 7.55, 34.58], [-2.86, 7.87, 34.58], [0.8, 7.35, 32.95], [-4.34, 7.72, 32.95], [-0.46, 11.83, 32.95], [-1.93, 13.07, 32.95], [-1.82, 10.37, 32.95], [-3.59, 5.63, 32.95], [-0.64, 5.96, 32.95], [-1.43, 9.26, 31.33], [-2.11, 5.8, 31.33], [1.77, 9.91, 31.33], [0.29, 11.15, 31.33], [0.41, 8.45, 31.32], [-5.81, 7.55, 31.33], [-2.86, 7.87, 31.33], [0.8, 7.33, 29.73], [-4.33, 7.71, 29.72], [-0.45, 11.84, 29.65], [-1.96, 13.09, 29.68], [-1.82, 10.42, 29.7], [-3.61, 5.63, 29.73], [-0.62, 5.94, 29.73], [-1.34, 9.25, 28.22], [-2.12, 5.8, 28.16], [-2.66, 2.34, 28.16], [0.33, 11.2, 28.01], [0.49, 8.52, 28.19], [-5.68, 7.57, 27.93], [-2.78, 7.89, 28.22], [0.55, 7.55, 26.41], [-4.1, 7.79, 26.44], [-4.6, 4.15, 26.12], [-1.81, 12.68, 26.72], [-1.4, 9.92, 26.34], [-3.52, 5.74, 26.49], [-0.66, 6.09, 26.59], [-3.58, 10.72, 42.4], [-0.14, 3.54, 42.53], [3.85, 8.14, 42.5], [-1.78, 1.91, 42.64], [2.74, 6.67, 42.7], [0.83, 1.68, 42.79], [-4.93, 9.44, 42.68], [3.06, 5.41, 41.15], [-6.55, 9.6, 41.18], [-2.74, 13.73, 41.07], [-4.18, 14.96, 41.0], [-4.02, 12.2, 41.18], [-1.46, 3.75, 40.84], [1.61, 3.97, 41.16], [-3.63, 11.18, 39.42], [0.15, 3.93, 39.43], [3.99, 8.0, 39.42], [2.46, 9.16, 39.44], [2.63, 6.47, 39.48], [0.84, 1.83, 39.47], [-5.08, 9.82, 39.46], [3.02, 5.43, 37.83], [-6.56, 9.63, 37.83], [-2.68, 13.74, 37.83], [-4.16, 14.99, 37.83], [-4.04, 12.29, 37.83], [-1.36, 3.71, 37.83], [1.59, 4.04, 37.83], [-3.65, 11.18, 36.2], [0.11, 3.88, 36.2], [3.99, 7.99, 36.2], [2.52, 9.24, 36.2], [2.64, 6.54, 36.2], [0.86, 1.8, 36.2], [-5.09, 9.79, 36.2], [3.02, 5.43, 34.58], [-6.56, 9.63, 34.58], [-2.68, 13.74, 34.58], [-4.16, 14.99, 34.58], [-4.04, 12.29, 34.58], [-1.36, 3.71, 34.58], [1.59, 4.04, 34.58], [-3.65, 11.18, 32.95], [0.11, 3.88, 32.95], [3.99, 7.99, 32.95], [2.52, 9.24, 32.95], [2.64, 6.54, 32.95], [0.86, 1.8, 32.95], [-5.09, 9.79, 32.95], [3.02, 5.43, 31.33], [-6.56, 9.63, 31.33], [-2.68, 13.74, 31.33], [-4.16, 14.99, 31.33], [-4.04, 12.29, 31.32], [-1.36, 3.71, 31.33], [1.59, 4.04, 31.33], [-3.67, 11.22, 29.64], [0.08, 3.86, 29.69], [3.98, 7.95, 29.73], [-1.85, 1.61, 29.72], [2.62, 6.51, 29.73], [0.85, 1.78, 29.71], [-5.1, 9.79, 29.67], [2.93, 5.28, 28.22], [-6.61, 9.52, 28.17], [-2.63, 13.66, 28.03], [-4.07, 14.94, 28.16], [-4.17, 12.2, 27.91], [-1.33, 3.79, 28.0], [1.49, 3.9, 27.95], [-4.17, 11.63, 25.97], [0.07, 4.1, 26.23], [3.96, 7.79, 26.55], [-1.58, 1.72, 26.6], [2.43, 6.7, 26.88], [-7.7, 8.63, 26.23], [-5.68, 10.0, 26.25]], "relaxed_positions_A": [[-0.63, 8.52, 8.25], [-3.89, 3.77, 7.61], [-0.6, 10.48, 8.24], [-3.57, 12.7, 8.65], [-2.89, 8.45, 8.63], [-5.49, 6.77, 9.15], [-1.95, 11.6, 8.97], [0.78, 9.93, 9.6], [-2.24, 7.64, 9.86], [-4.39, 5.79, 9.83], [-3.29, 14.33, 10.71], [-1.46, 8.62, 10.98], [-5.18, 4.75, 10.87], [-3.31, 10.56, 11.36], [0.01, 7.71, 12.03], [-2.17, 13.34, 12.04], [-0.0, 11.5, 12.02], [-2.19, 9.59, 12.04], [-1.1, 10.56, 12.82], [-3.71, 12.46, 13.15], [-2.96, 8.63, 13.15], [-5.56, 6.71, 13.53], [-2.22, 11.5, 14.27], [0.0, 9.58, 14.27], [-2.22, 7.67, 14.27], [-4.45, 5.75, 14.27], [-7.79, 6.71, 15.0], [-1.49, 8.63, 15.38], [-5.19, 4.79, 15.38], [-3.34, 10.54, 15.76], [0.0, 7.67, 16.49], [-6.68, 5.75, 16.49], [-4.45, 3.83, 16.49], [-2.22, 9.58, 16.49], [-1.11, 10.54, 17.23], [-3.71, 12.46, 17.6], [-2.96, 8.63, 17.6], [-5.56, 6.71, 17.98], [-2.22, 11.5, 18.72], [0.0, 9.58, 18.72], [-2.22, 7.67, 18.72], [-4.45, 5.75, 18.72], [-7.79, 6.71, 19.45], [-1.49, 8.63, 19.83], [-5.19, 4.79, 19.83], [-3.33, 10.55, 20.19], [0.02, 7.7, 20.93], [-2.22, 13.41, 20.96], [0.0, 11.5, 20.96], [-2.22, 9.59, 20.95], [-1.1, 10.54, 21.71], [-3.69, 12.48, 22.03], [-2.99, 8.64, 22.03], [-5.54, 6.75, 22.35], [-2.18, 11.46, 23.36], [-0.03, 9.82, 23.51], [-2.22, 7.65, 23.1], [-4.5, 5.76, 23.2], [-7.81, 6.74, 23.84], [-1.46, 8.52, 24.25], [-5.27, 4.91, 24.31], [-3.26, 10.51, 24.67], [-2.45, 13.49, 25.25], [-2.4, 9.33, 25.34], [-5.08, 8.52, 8.25], [-3.89, 11.43, 7.61], [-5.05, 10.48, 8.24], [0.88, 5.03, 8.65], [-7.34, 8.45, 8.63], [3.41, 6.77, 9.15], [-6.4, 11.6, 8.97], [-3.67, 9.93, 9.6], [-6.69, 7.64, 9.86], [-4.39, 13.46, 9.83], [1.16, 6.66, 10.71], [-5.91, 8.62, 10.98], [-5.18, 12.42, 10.87], [1.14, 2.89, 11.36], [-4.44, 7.71, 12.03], [2.28, 5.67, 12.04], [-4.45, 11.5, 12.02], [-6.64, 9.59, 12.04], [-5.55, 10.56, 12.82], [0.74, 4.79, 13.15], [-7.41, 8.63, 13.15], [3.34, 6.71, 13.53], [2.22, 3.83, 14.27], [-4.45, 9.58, 14.27], [-6.68, 7.67, 14.27], [-4.45, 13.42, 14.27], [1.11, 6.71, 15.0], [-5.94, 8.63, 15.38], [-5.19, 12.46, 15.38], [1.11, 2.88, 15.76], [-4.45, 7.67, 16.49], [2.22, 5.75, 16.49], [-4.45, 11.5, 16.49], [-6.68, 9.58, 16.49], [-5.56, 10.54, 17.23], [0.74, 4.79, 17.6], [-7.41, 8.63, 17.6], [3.34, 6.71, 17.98], [2.22, 3.83, 18.72], [-4.45, 9.58, 18.72], [-6.68, 7.67, 18.72], [-4.45, 13.42, 18.72], [1.11, 6.71, 19.45], [-5.94, 8.63, 19.83], [-5.19, 12.46, 19.83], [1.12, 2.88, 20.19], [-4.44, 7.69, 20.93], [2.21, 5.72, 20.97], [-4.43, 11.51, 20.95], [-6.68, 9.59, 20.95], [-5.55, 10.54, 21.7], [0.75, 4.78, 22.04], [-7.43, 8.66, 22.04], [3.36, 6.77, 22.32], [2.23, 3.88, 23.3], [-4.53, 9.84, 23.37], [-6.69, 7.67, 23.11], [-4.48, 13.44, 23.13], [1.11, 6.66, 23.84], [-5.95, 8.56, 24.27], [-5.19, 12.47, 24.2], [1.17, 2.97, 24.73], [2.87, 5.78, 25.45], [-6.8, 9.49, 25.31], [-0.63, 0.85, 8.25], [0.56, 3.77, 7.61], [-0.6, 2.81, 8.24], [-3.57, 5.03, 8.65], [1.56, 8.45, 8.63], [-1.04, 6.77, 9.15], [-1.95, 3.93, 8.97], [0.78, 2.26, 9.6], [2.21, 7.64, 9.86], [0.06, 5.79, 9.83], [-3.29, 6.66, 10.71], [2.99, 8.62, 10.98], [-0.73, 4.75, 10.87], [-3.31, 2.89, 11.36], [0.01, 0.05, 12.03], [-2.17, 5.67, 12.04], [-0.0, 3.83, 12.02], [-2.19, 1.92, 12.04], [-1.1, 2.89, 12.82], [-3.71, 4.79, 13.15], [1.49, 8.63, 13.15], [-1.11, 6.71, 13.53], [-2.22, 3.83, 14.27], [0.0, 1.92, 14.27], [2.22, 7.67, 14.27], [0.0, 5.75, 14.27], [-3.34, 6.71, 15.0], [2.96, 8.63, 15.38], [-0.74, 4.79, 15.38], [-3.34, 2.88, 15.76], [0.0, 0.0, 16.49], [-2.22, 5.75, 16.49], [0.0, 3.83, 16.49], [-2.22, 1.92, 16.49], [-1.11, 2.88, 17.23], [-3.71, 4.79, 17.6], [1.49, 8.63, 17.6], [-1.11, 6.71, 17.98], [-2.22, 3.83, 18.72], [0.0, 1.92, 18.72], [2.22, 7.67, 18.72], [0.0, 5.75, 18.72], [-3.34, 6.71, 19.45], [2.96, 8.63, 19.83], [-0.74, 4.79, 19.83], [-3.33, 2.88, 20.2], [0.03, 0.05, 20.93], [-2.26, 5.72, 20.96], [-0.0, 3.82, 20.95], [-2.23, 1.92, 20.96], [-1.11, 2.86, 21.71], [-3.71, 4.78, 22.07], [1.45, 8.65, 22.06], [-1.1, 6.73, 22.3], [-2.41, 3.82, 23.46], [-0.27, 2.33, 23.55], [2.19, 7.63, 23.13], [-0.03, 5.76, 23.15], [-3.33, 6.71, 23.85], [2.88, 8.56, 24.3], [-0.83, 4.81, 24.18], [-3.33, 2.95, 25.0], [-2.12, 5.75, 25.19], [1.76, 9.17, 25.4], [0.87, 6.88, 42.44], [-4.6, 7.36, 42.56], [-0.61, 11.96, 42.54], [-6.24, 5.73, 42.67], [-1.72, 10.49, 42.74], [-3.63, 5.5, 42.82], [-0.49, 5.59, 42.72], [-1.39, 9.23, 41.19], [-2.11, 5.75, 41.22], [1.71, 9.89, 41.11], [0.26, 11.11, 41.04], [0.43, 8.35, 41.22], [-5.91, 7.57, 40.88], [-2.85, 7.79, 41.2], [0.82, 7.34, 39.46], [-4.3, 7.75, 39.47], [-0.47, 11.82, 39.46], [-2.0, 12.98, 39.48], [-1.82, 10.29, 39.52], [-3.62, 5.65, 39.5], [-0.63, 5.98, 39.49], [-1.44, 9.25, 37.87], [-2.12, 5.79, 37.87], [1.76, 9.9, 37.87], [0.29, 11.14, 37.87], [0.4, 8.44, 37.86], [-5.82, 7.53, 37.87], [-2.87, 7.86, 37.87], [0.79, 7.33, 36.24], [-4.34, 7.7, 36.24], [-0.46, 11.82, 36.24], [-1.94, 13.06, 36.24], [-1.82, 10.36, 36.24], [-3.59, 5.62, 36.24], [-0.64, 5.94, 36.24], [-1.44, 9.25, 34.61], [-2.12, 5.79, 34.62], [1.76, 9.9, 34.61], [0.29, 11.14, 34.61], [0.4, 8.44, 34.61], [-5.82, 7.53, 34.62], [-2.87, 7.86, 34.62], [0.79, 7.33, 32.99], [-4.34, 7.7, 32.99], [-0.46, 11.82, 32.99], [-1.94, 13.06, 32.99], [-1.82, 10.36, 32.99], [-3.59, 5.62, 32.99], [-0.64, 5.94, 32.99], [-1.44, 9.25, 31.36], [-2.12, 5.79, 31.36], [1.76, 9.9, 31.36], [0.29, 11.14, 31.36], [0.4, 8.44, 31.36], [-5.82, 7.53, 31.36], [-2.87, 7.86, 31.36], [0.79, 7.32, 29.76], [-4.33, 7.7, 29.75], [-0.46, 11.83, 29.68], [-1.97, 13.08, 29.73], [-1.83, 10.41, 29.75], [-3.62, 5.62, 29.77], [-0.62, 5.93, 29.78], [-1.34, 9.24, 28.25], [-2.12, 5.8, 28.19], [-2.66, 2.33, 28.19], [0.33, 11.18, 28.06], [0.49, 8.51, 28.22], [-5.68, 7.56, 27.98], [-2.78, 7.88, 28.26], [0.55, 7.53, 26.44], [-4.11, 7.75, 26.47], [-4.63, 4.14, 26.12], [-1.81, 12.66, 26.78], [-1.4, 9.92, 26.38], [-3.52, 5.7, 26.53], [-0.66, 6.08, 26.63], [-3.58, 10.71, 42.44], [-0.15, 3.52, 42.56], [3.84, 8.13, 42.54], [-1.79, 1.9, 42.67], [2.73, 6.66, 42.74], [0.82, 1.67, 42.82], [-4.94, 9.42, 42.72], [3.06, 5.39, 41.19], [-6.56, 9.59, 41.22], [-2.74, 13.72, 41.11], [-4.19, 14.95, 41.04], [-4.02, 12.19, 41.22], [-1.46, 3.73, 40.88], [1.6, 3.96, 41.2], [-3.63, 11.17, 39.46], [0.15, 3.91, 39.47], [3.98, 7.99, 39.46], [2.45, 9.15, 39.48], [2.63, 6.46, 39.52], [0.83, 1.82, 39.5], [-5.08, 9.81, 39.49], [3.01, 5.42, 37.87], [-6.57, 9.62, 37.87], [-2.69, 13.73, 37.87], [-4.16, 14.98, 37.87], [-4.05, 12.27, 37.86], [-1.37, 3.7, 37.87], [1.58, 4.03, 37.87], [-3.66, 11.17, 36.24], [0.11, 3.87, 36.24], [3.99, 7.98, 36.24], [2.51, 9.23, 36.24], [2.63, 6.52, 36.24], [0.86, 1.78, 36.24], [-5.09, 9.78, 36.24], [3.01, 5.42, 34.61], [-6.57, 9.62, 34.62], [-2.69, 13.73, 34.61], [-4.16, 14.98, 34.61], [-4.05, 12.27, 34.61], [-1.37, 3.7, 34.62], [1.58, 4.03, 34.62], [-3.66, 11.17, 32.99], [0.11, 3.87, 32.99], [3.99, 7.98, 32.99], [2.51, 9.23, 32.99], [2.63, 6.52, 32.99], [0.86, 1.78, 32.99], [-5.09, 9.78, 32.99], [3.01, 5.42, 31.36], [-6.57, 9.62, 31.36], [-2.69, 13.73, 31.36], [-4.16, 14.98, 31.36], [-4.05, 12.27, 31.36], [-1.37, 3.7, 31.36], [1.58, 4.03, 31.36], [-3.67, 11.2, 29.67], [0.08, 3.85, 29.72], [3.97, 7.94, 29.76], [-1.86, 1.6, 29.76], [2.61, 6.5, 29.78], [0.84, 1.77, 29.75], [-5.11, 9.78, 29.72], [2.91, 5.27, 28.25], [-6.61, 9.52, 28.21], [-2.65, 13.64, 28.06], [-4.08, 14.93, 28.21], [-4.18, 12.2, 27.96], [-1.33, 3.78, 28.05], [1.48, 3.89, 28.0], [-4.19, 11.65, 25.99], [0.07, 4.1, 26.27], [3.97, 7.75, 26.57], [-1.57, 1.72, 26.63], [2.4, 6.7, 26.94], [-7.7, 8.63, 26.29], [-5.69, 10.01, 26.3]], "largest_force_eV_per_A": 0.04}, "notes_on_the_results": {"known_limit": "Our DFT code often warns that a k-mesh, which is shifted off Γ, lacks the crystal's symmetry. For 107 bulk crystals with that warning, the HSE06 gaps were within 0.1 eV of VASP's. Its effect on the slabs is untested. ", "warnings": ["In the slab of CuPN₂, the elements' potentials have shifted from the bulk's by amounts that differ by 0.27 eV, and their mean places its edges.", "Alone, the slab of CuPN₂ has states deep in its gap, as a face that isn't fully reconstructed does. Its bare levels, the dipole and the work may therefore be far from a real surface's, and so may the line-up where the crystals hardly bond.", "In r²SCAN's narrower gaps the two crystals' bands overlap, so charge that passes between them may make the offsets too small.", "Alone, the slab of CuPN₂ has rearranged, moving an atom of Cu by 2.6 Å. Its bare levels are that slab's, and the work is measured against it."]}, "run_times": ["structure search with the learned potential PET-MAD and D3 (346 atoms): 1,234 s on 16 vCPUs (AMD EPYC).", "r²SCAN+rVV10 potentials and edges of a bulk crystal in our DFT code, 2 runs (7 to 8 atoms): 6 to 7 s each on 16 vCPUs (AMD EPYC).", "HSE06 band edges of a bulk crystal in our DFT code, 2 runs (7 to 8 atoms): 8 to 10 s each on 16 vCPUs (AMD EPYC).", "r²SCAN+rVV10 relaxation of a slab in our DFT code, 3 runs (154 to 346 atoms): 164 to 1,717 s each on 16 vCPUs (Intel Xeon).", "r²SCAN+rVV10 single point of a slab in our DFT code (346 atoms): 407 s on 60 vCPUs (Intel Xeon).", "r²SCAN+rVV10 single point of a slab in our DFT code, 2 runs (154 to 192 atoms): 363 to 544 s each on 16 vCPUs (Intel Xeon)."]}